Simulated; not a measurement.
{"formula": "Sc3RhO", "space_group": "I4/mcm", "property": "plasma frequency and Fermi velocity", "method": {"name": "r²SCAN", "program": "The DFT code and BoltzTraP2 26.3.1", "known_error": "In our tests on 28 metals, its plasma frequencies missed the measured ones by 13% in the median and were mostly too high, most of all in the magnets Fe and FeSn, at 1.7 and 2.6 times the measured."}, "notes": ["BoltzTraP2 interpolated the bands from 126 irreducible k-points. The sums over the Fermi surface are at 300 K, without spin–orbit coupling. The plasma frequency is Drude's, unscreened. All electrons are taken to have one mean free path λ, which isn't calculated. Correlations that make electrons heavier are left out.", "These are the figures of the magnetic order that is given, and can change much with that order."], "caution": "The crystal's structure or ground state is in some doubt; see the notes after the results.", "structure": {"cell": {"a": 6.074, "c": 8.723}, "sites": [["Sc", "4a", 0, 0, 0.25], ["Sc", "8h", 0.1887, 0.6887, 0], ["Rh", "4b", 0, 0.5, 0.25], ["O", "4c", 0, 0, 0]], "relaxed_in": "r²SCAN", "starting_structure": "a guess, made by putting other elements into another crystal's structure, and relaxing or resizing it with learned potentials"}, "values": {"plasma_frequency_eV": 3.0, "rms_fermi_velocity_1e5_m_per_s": 2.84, "resistivity_times_mean_free_path_1e-16_ohm_m2": 16.7, "lowest_plasma_frequency_eV": 2.93, "highest_plasma_frequency_eV": 3.12, "resistivity_times_mean_free_path_along_best_axis_1e-16_ohm_m2": 16.5, "resistivity_times_mean_free_path_along_worst_axis_1e-16_ohm_m2": 16.8, "spin_polarisation_of_current_percent": 3}, "ground_state": {"method": "r²SCAN", "program": "dft", "energy_above_hull_meV_per_atom": 26, "magnetic_order": "ferromagnetic"}, "notes_on_the_results": {"notes": ["The plasma frequency is 2.93 eV in the ab plane and 3.12 along c, with a root mean square of 3.00.", "The resistivity times λ is 16.8 × 10⁻¹⁶ Ω m² in the ab plane and 16.5 along c, with a harmonic mean of 16.7.", "The mean plasma frequency is 2.15 eV for the majority spin and 2.09 eV for the minority spin, which add in squares. In these sums the two spins have 0.38 and 0.31 states per eV and atom, with root-mean-square velocities of 2.73 and 2.97 × 10⁵ m/s. With one relaxation time, the current's spin polarisation is 3%, in favour of the majority spin.", "The remaining notes are on the crystal's structure and ground state.", "DFT often gives a metal weak moments that the real one lacks, so this one's may not be real."]}, "run_times": {"this_property": ["r²SCAN single point with band energies, 3 runs (10 atoms, 8×8×8 k-mesh, spin-polarised): from 12 s (bands at 59 k-points) to 19 s (bands at 320 k-points) on 16 vCPUs (AMD EPYC), summing to 46 s.", "BoltzTraP2, band interpolation and Boltzmann transport, 2 runs (10 atoms, 14 bands): 8 s (59 irreducible k-points) and 8 s (126 irreducible k-points) on 4 vCPUs (AMD EPYC).", "Together these used 13 vCPU-minutes."]}}